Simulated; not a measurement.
{"title": "Ordered monolayers of R–OH (R = phenyl) on bare AlN(10-10)", "method": "Plane-wave PAW DFT in VASP 6.6.1, at 0 K with no vibrations. rev-vdW-DF2 relaxed the structures, and r²SCAN+rVV10, optB88-vdW and BEEF-vdW are single points on those. The three vdW-DFs use VASP's recommended PAW datasets at 500 eV, and r²SCAN+rVV10 harder ones at 600 eV. The single points have real-space projectors, a dipole correction and on a metal a finer mesh of k-points than the relaxations. Smearing is Gaussian, of 0.15 eV on a metal and otherwise 0.03, and energies are extrapolated to none. At each density, rigid molecules with extended chains were packed from random starts, the learned potential PET-MAD-S with D3 relaxed and varied the best of those, and DFT relaxed the lowest few. The free molecule is the lowest of up to four conformers, with its chain extended. A second search on the potential began from the lowest arrangements of the heads and their protons that it had found with ethyl tails.", "known_errors": "This kind of calculation missed our marks against measured monolayers, each of which was compared at its measured density, or else at the one with the lowest energy per molecule. For 33 layers the change of work function was off by 0.5 to 0.6 eV (69 to 87%, by the functional), mostly too negative, which is about as poor as guessing one value. Only 8 of those were measured from a clean face, and there rev-vdW-DF2 was off by 0.4 eV (56%). The tilts of 22 were off by 23° (109%), mostly too large. The thicknesses of 13 were off by 18%, and the densities of 18 by 19%, both mostly too small. The energies are unchecked. A second, harder search of 55 random layers found a packing over 0.1 eV lower for 3 of them, by up to 0.3 eV (16%). It moved their changes of work function, which depend strongly on the packing, by about 0.14 eV (12%) on average, and by up to 1.6 eV. Finer k-points moved 16 layers' energies by at most 0.02 eV (0.3% on average). The layer is a perfect crystal with at most three molecules in its cell, on a flat face. So small a cell can space the heads unevenly, which overstates a layer's crowding. A real layer has disordered chains, domains and pinholes, and may rebuild the face, as thiolates do on Cu, Ag and Au by binding adatoms. The search started from the stated form of the head, with acidic protons free to move, so another form may be lower. No barrier to forming the layer, or to its falling apart, was calculated. The energies leave out the entropy that a gas loses on binding, and any solvent, so they don't by themselves say which density forms. ", "face": {"name": "bare AlN(10-10)", "made": "The slab was cut from the bulk crystal, with 4 bilayers and a bare, relaxed back. The lowest 2 are held. It keeps the lattice constants of r²SCAN+rVV10, and was relaxed again in each layer's own cell."}, "molecule": {"formula": "C₆H₆O", "smiles": "Oc1ccccc1", "R": "phenyl"}, "equation": "R–OH → RO* + H*", "notation": "* marks what is on the face, and a negative energy is downhill from the clean face and the gas. The H* is on one of the face's anions. A tilt is from the face's normal, and the thickness runs from the clean face's highest atom to each molecule's highest, both other than H, and is averaged over the cell's molecules. The change of work function is that of the vacuum level over the face, against that under the slab. It leaves out band bending.", "layers": [{"molecules_per_nm²": 4.32, "area_per_molecule_Å²": 23.2, "molecules_in_the_cell": 2, "k_points": "2×3", "energy_of_the_equation_per_molecule_eV": {"rev-vdW-DF2": -3.51, "r²SCAN+rVV10": -3.76, "optB88-vdW": -3.71, "BEEF-vdW": -3.14}, "energy_per_area_in_rev-vdW-DF2_eV_per_nm²": -15.2, "change_of_work_function_eV": {"rev-vdW-DF2": -0.42, "r²SCAN+rVV10": -0.37, "optB88-vdW": -0.42, "BEEF-vdW": -0.28}, "tilt_of_each_tail_degrees": [56, 20], "thickness_Å": 5.0, "each_molecule's_bonds_to_the_face_Å": ["O–Al 1.79, C–Al 2.21", "O–Al 1.79"], "packings_relaxed_with_the_potential": 353, "DFT's_other_packings_above_it_eV_per_molecule": [0.0, 0.02]}, {"molecules_per_nm²": 3.24, "area_per_molecule_Å²": 30.9, "molecules_in_the_cell": 1, "k_points": "3×4", "energy_of_the_equation_per_molecule_eV": {"rev-vdW-DF2": -3.91, "r²SCAN+rVV10": -4.17, "optB88-vdW": -4.1, "BEEF-vdW": -3.53}, "energy_per_area_in_rev-vdW-DF2_eV_per_nm²": -12.7, "change_of_work_function_eV": {"rev-vdW-DF2": -0.85, "r²SCAN+rVV10": -0.82, "optB88-vdW": -0.85, "BEEF-vdW": -0.75}, "tilt_of_each_tail_degrees": [58], "thickness_Å": 3.9, "each_molecule's_bonds_to_the_face_Å": ["O–Al 1.79"], "packings_relaxed_with_the_potential": 167, "DFT's_other_packings_above_it_eV_per_molecule": [0.05, 0.15]}, {"molecules_per_nm²": 2.59, "area_per_molecule_Å²": 38.6, "molecules_in_the_cell": 2, "k_points": "2×2", "energy_of_the_equation_per_molecule_eV": {"rev-vdW-DF2": -3.9, "r²SCAN+rVV10": -4.16, "optB88-vdW": -4.08, "BEEF-vdW": -3.52}, "energy_per_area_in_rev-vdW-DF2_eV_per_nm²": -10.1, "change_of_work_function_eV": {"rev-vdW-DF2": -0.83, "r²SCAN+rVV10": -0.81, "optB88-vdW": -0.83, "BEEF-vdW": -0.75}, "tilt_of_each_tail_degrees": [62, 67], "thickness_Å": 3.7, "each_molecule's_bonds_to_the_face_Å": ["O–Al 1.80", "O–Al 1.84, C–Al 2.25"], "packings_relaxed_with_the_potential": 340, "DFT's_other_packings_above_it_eV_per_molecule": [0.03, 0.11]}], "between_the_densities": {"molecules_per_nm²_with_the_lowest_energy_per_molecule": {"rev-vdW-DF2": 3.24, "r²SCAN+rVV10": 3.24, "optB88-vdW": 3.24, "BEEF-vdW": 3.24}, "one_density_is_within_0.05_eV_of_the_lowest_in_every_method": true, "energy_of_each_added_molecule_eV": {"from 2.59 to 3.24 per nm²": {"rev-vdW-DF2": -3.9, "r²SCAN+rVV10": -4.2, "optB88-vdW": -4.2, "BEEF-vdW": -3.6}, "from 3.24 to 4.32 per nm²": {"rev-vdW-DF2": -2.3, "r²SCAN+rVV10": -2.5, "optB88-vdW": -2.5, "BEEF-vdW": -2.0}}, "note": "An added molecule's energy is a small difference between two layers, which magnifies their errors several times."}, "structure_of_one_layer": {"molecules_per_nm²": 4.32, "cell_Å": [[-7.818, 1.462, 0.0], [-0.395, -5.849, 0.0], [0.0, 0.0, 36.0]], "atoms_Å": ["Al -1.43 -0.61 1.20 held", "N -2.65 -4.92 1.00 held", "Al -1.56 -3.67 1.76 held", "N -2.45 -2.00 1.84 held", "Al -0.40 -5.83 3.68 held", "N -1.29 -4.17 3.64 held", "Al -0.20 -2.92 4.51 held", "N -1.09 -1.24 4.53 held", "Al -6.85 -3.64 6.34", "N -7.75 -1.96 6.34", "Al -1.56 -3.65 7.26", "N -2.48 -1.99 7.23", "Al -7.87 1.45 9.08", "N -1.29 -4.15 9.11", "Al -0.21 -2.82 9.98", "N -3.83 -2.74 9.91", "Al -6.91 -3.54 1.20 held", "N -7.73 -1.99 1.00 held", "Al -6.64 -0.75 1.76 held", "N -7.53 0.93 1.84 held", "Al -5.49 -2.90 3.68 held", "N -6.37 -1.24 3.64 held", "Al -5.28 0.00 4.51 held", "N -6.57 -4.17 4.53 held", "Al -4.12 -2.18 6.34", "N -5.01 -0.51 6.32", "Al -6.66 -0.71 7.24", "N -7.54 0.98 7.25", "Al -5.50 -2.90 9.03", "N -6.37 -1.24 9.04", "Al -5.27 -0.02 9.91", "N -1.11 -1.23 9.89", "Al -4.17 -2.07 1.20 held", "N -4.99 -0.53 1.00 held", "Al -3.90 0.72 1.76 held", "N -5.19 -3.46 1.84 held", "Al -2.75 -1.44 3.68 held", "N -3.64 0.22 3.64 held", "Al -2.94 -4.38 4.51 held", "N -3.83 -2.71 4.53 held", "Al -1.37 -0.73 6.35", "N -2.65 -4.90 6.34", "Al -4.31 -5.12 7.21", "N -5.20 -3.44 7.24", "Al -2.70 -1.45 9.04", "N -3.64 0.21 9.01", "Al -2.96 -4.41 9.91", "N -6.55 -4.20 9.91", "O -4.84 -0.46 11.59", "C -4.04 0.31 12.33", "C -2.69 0.59 11.94", "C -1.88 1.40 12.77", "C -2.39 2.01 13.91", "C -3.70 1.70 14.30", "C -4.51 0.86 13.54", "H -2.16 -0.17 11.31", "H -0.84 1.52 12.49", "H -1.76 2.66 14.51", "H -4.10 2.13 15.22", "H -5.52 0.60 13.86", "O -7.47 -1.87 11.60", "C -7.44 -1.33 12.84", "C -6.92 -2.10 13.89", "C -6.94 -1.62 15.20", "C -7.48 -0.36 15.49", "C -7.98 0.41 14.44", "C -7.95 -0.06 13.13", "H -6.52 -3.09 13.66", "H -6.54 -2.25 16.01", "H -7.50 0.01 16.52", "H -8.40 1.40 14.65", "H -8.35 0.54 12.30", "H -4.00 -2.38 10.87", "H -6.73 -3.85 10.87"]}, "run_times": ["rev-vdW-DF2 relaxation of a molecule in VASP, with the learned potential PET-MAD-S choosing the steps (13 atoms): 161 s on 32 vCPUs (AMD EPYC).", "single points of a molecule in VASP, in rev-vdW-DF2, optB88-vdW, BEEF-vdW (13 atoms): 359 s on 32 vCPUs (AMD EPYC).", "single points of a molecule in VASP, in r²SCAN+rVV10 (13 atoms): 249 s on 32 vCPUs (AMD EPYC).", "search over packings with the learned potential PET-MAD-S and D3, 12 runs (66 to 106 atoms): 321 to 803 s each on 32 vCPUs (AMD EPYC, Intel Xeon).", "rev-vdW-DF2 relaxation in VASP, with the learned potential PET-MAD-S choosing the steps, 9 runs (74 to 106 atoms): 269 to 815 s each on 32 vCPUs (AMD EPYC, Intel Xeon).", "rev-vdW-DF2 relaxation in VASP, with the learned potential PET-MAD-S choosing the steps, 9 runs (32 to 48 atoms): 241 to 737 s each on 16 vCPUs (AMD EPYC).", "single points in VASP, in rev-vdW-DF2, optB88-vdW, BEEF-vdW, 3 runs (74 to 106 atoms): 217 to 904 s each on 32 vCPUs (AMD EPYC, Intel Xeon).", "single points in VASP, in r²SCAN+rVV10, 6 runs (32 to 106 atoms): 282 to 1,259 s each on 32 vCPUs (AMD EPYC, Intel Xeon).", "single points in VASP, in rev-vdW-DF2, with spin, 2 runs (74 to 106 atoms): 180 to 385 s each on 32 vCPUs (AMD EPYC).", "single points in VASP, in rev-vdW-DF2, optB88-vdW, BEEF-vdW, 3 runs (32 to 48 atoms): 432 to 601 s each on 16 vCPUs (AMD EPYC).", "search over packings with the learned potential PET-MAD-S and D3, 6 runs (41 to 45 atoms): 96 to 193 s each on 16 vCPUs (AMD EPYC, Intel Xeon).", "single points in VASP, in rev-vdW-DF2, with spin (45 atoms): 355 s on 16 vCPUs (AMD EPYC)."]}